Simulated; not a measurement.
{"formula": "Cs2TeAt6", "space_group": "Fm-3m", "property": "effective masses", "method": {"name": "r²SCAN+rVV10 without spin–orbit coupling or phonons, as the bare bands' conductivity masses, averaged over each edge's carriers at 300 K", "program": "The DFT code and BoltzTraP2 26.3.1"}, "notes": ["The distance to the next band is the least at one k-point, among the states within 0.1 eV of the edge.", "Spin–orbit coupling on its heavy atoms can change the masses markedly.", "Spin–orbit coupling splits a degenerate valence top, and in our tests on nine cubic crystals made the holes' density-of-states mass 1.8 times lighter.", "The remaining notes are on the crystal's structure and ground state.", "Nearly all the compounds of At from which the hull is built are copies of like elements' compounds, so a missing competing phase is likelier than usual.", "Spin–orbit coupling, left out unless a result names it, is strong in At. In our r²SCAN tests it raised four astatides' formation energies by 0.2 eV per At atom, lowered KAtF₄'s by as much, and narrowed the astatides' gaps by up to 0.9 eV.", "The ground state's two gaps alone don't show whether spin–orbit coupling has inverted the bands.", "Without spin–orbit coupling, a narrow gap in r²SCAN+rVV10 of a compound of Sb, Te, Hg or Tl can be too wide as well as too narrow.", "With spin–orbit coupling a gap in r²SCAN+rVV10 is usually too narrow, unless the bands are inverted, so it needn't be nearer the real one than the gap without."], "caution": "Some of these results are doubtful; see the notes after them.", "values": {"electron_mass_mₑ": 0.18, "electron_density_of_states_mass_mₑ": 0.44, "effective_density_of_conduction_states_at_300_K_per_cm3": 7.4e+18, "conduction_bottom_at": "L", "distance_to_the_next_conduction_band_eV": 1.62, "hole_mass_mₑ": 0.98, "hole_density_of_states_mass_mₑ": 3.7, "effective_density_of_valence_states_at_300_K_per_cm3": 1.8e+20, "valence_top_at": "Γ", "distance_to_the_next_valence_band_eV": 0.0}, "structure": {"cell": {"a": 11.951}, "sites": [["Cs", "8c", 0.25, 0.25, 0.25], ["Te", "4a", 0, 0, 0], ["At", "24e", 0.255, 0, 0]], "relaxed_in": "r²SCAN+rVV10", "starting_structure": "a guess, made by putting other elements into another crystal's structure, with its cell estimated from like compounds, by learned potentials and a fit to DFT's volumes"}, "ground_state": {"method": "r²SCAN+rVV10", "program": "dft", "energy_above_hull_meV_per_atom": 0, "magnetic_order": "none"}, "notes_on_the_results": {"notes": ["Three bands meet at the valence top, to within 5 meV.", "Spin–orbit coupling may invert these bands, which would make these masses false."], "on_the_method": {"known_error": "Spin–orbit coupling takes much of this crystal's gap, so these masses can be far off, which our tests don't cover."}}, "run_times": {"this_property": ["r²SCAN+rVV10 single point with band energies (9 atoms, 4×4×4 k-mesh, bands at 10 k-points): 52 s on 4 vCPUs (Intel Xeon).", "r²SCAN+rVV10 single point with band energies, 5 runs (9 atoms, 4×4×4 k-mesh): from 22 s (bands at 69 k-points) to 91 s (bands at 320 k-points) on 16 vCPUs (Intel Xeon), summing to 4.4 min.", "BoltzTraP2, band interpolation and Boltzmann transport (9 atoms, 6 bands, 322 irreducible k-points): 10 s on 4 vCPUs (AMD EPYC).", "Together these used 74 vCPU-minutes."]}}